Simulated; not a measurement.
{"property": "energy of slip along a plane", "host": "InAs", "host_structure": "wurtzite", "slip": "slip by 1/3[-1 -1 2 3] on (1 1 -2 2)", "series": ["The slip by 1/3[-1 -1 2 3] on (1 1 -2 2) in wurtzite crystals", "Slip in wurtzite InAs"], "definition": "It's the generalised stacking-fault energy: the excess over the perfect crystal, for each unit of area, as the crystal above a plane slips on that below. Its highest value is the unstable fault energy, and isn't a dislocation's Peierls barrier. On the straight path the atoms and the cell relax only along the normal. On the free path they also relax sideways, at right angles to the vector. No atom relaxes along the vector, and the plane keeps its smallest cell, so a lower route may exist. Where the plane has unlike gaps between its layers of atoms, the curve is for one of them, which the structure shows.", "method": "r²SCAN, with plane waves and PAW, in a leaning periodic cell of 48 atoms with no vacuum, and one slip plane in its 22 Å. The learned potential PET-MAD mapped 187 shifts, up to 2.9 Å to either side of the straight path. Its lowest route gave the free path's starts. The plane waves faded out smoothly about a cutoff of 390 eV, with Gaussian smearing of 0.05 eV, and energies are taken to zero width. It was relaxed on 4×3×1 k-points, and its energy is on 6×6×1. The DFT code's search for lower electronic states ran on each final structure, and included magnetic ones. HSE06, PBEsol and LDA repeated the highest points as single points on r²SCAN's structures, at 300, 300 and 300 eV. The structures were scaled by 0.996 for PBEsol and 0.986 for LDA, which brings the pure host to that functional's own volume. HSE06 took the coarser mesh, and its energies add r²SCAN's change from that to the finer one. There is no spin–orbit coupling, and no vibration or temperature. Neighbours are listed out to 3.22 Å, or to 1.22 times the nearest one's distance if that is more.", "known_errors": "The energy of slip hasn't been checked against measurements. Cells half as long again moved six curves' tops by 0.3% on average. A search on a wider grid, with about four times the points, found no lower unbroken path for any of 20 curves drawn at random.", "doubts": ["Some of these results are doubtful; see the notes after them."], "geometry_r2SCAN": {"vector_in_the_printed_cells_ang": [0.0, 8.293, 0.0], "its_length_ang": 8.293, "gap_between_the_atomic_planes_ang": 1.379}, "straight_path": {"highest_energy_mJ_per_m2": {"r2SCAN": 1407, "HSE06": 1424, "PBEsol": 1334, "LDA": 1421}, "agreement": "The methods agree on the sign. They span 90, or 6% of their mean size.", "its_share_of_the_vector": 0.75, "steepest_slope_r2SCAN_GPa": 11.95, "curve_r2SCAN": {"share_of_the_vector": [0.062, 0.125, 0.188, 0.25, 0.312, 0.375, 0.438, 0.5, 0.562, 0.625, 0.688, 0.75, 0.812, 0.875, 0.938], "energy_mJ_per_m2": [319, 704, 959, 1087, 1014, 762, 476, 609, 915, 1136, 1312, 1407, 1324, 975, 395], "restoring_stress_GPa": [8.67, 6.05, 3.87, 0.74, -3.41, -6.0, -2.95, 6.32, 4.94, 3.77, 2.87, 0.45, -3.96, -9.43, -11.93], "expansion_along_the_normal_ang": [0.16, 0.34, 0.46, 0.5, 0.43, 0.3, 0.18, 0.28, 0.49, 0.64, 0.72, 0.76, 0.66, 0.41, 0.15], "gap_on_the_mesh_eV": [0.98, 0.52, 0.31, 0.08, 0.01, 0.22, 0.94, 0.94, 0.59, 0.44, 0.37, 0.19, 0.08, 0.29, 1.01], "shortest_distance_across_the_plane_ang": ["In–As 2.46", "In–As 2.45", "In–As 2.45", "In–As 2.46", "In–As 2.47", "In–As 2.49", "In–As 2.62", "In–As 2.53", "In–As 2.48", "In–As 2.47", "In–As 2.47", "In–As 2.47", "In–As 2.46", "In–As 2.44", "In–As 2.44"]}, "at_the_highest_point_r2SCAN": {"on_the_coarser_mesh_mJ_per_m2": 1406, "nearest_inequivalent_atoms": [{"element": "In", "height_ang": -2.74, "neighbours_ang": "1 As at 2.689, 1 As at 2.695, 2 As at 2.704", "bader_charge_e": 0.81}, {"element": "As", "height_ang": -1.27, "neighbours_ang": "1 In at 2.602, 1 In at 2.695, 1 In at 2.704", "bader_charge_e": -0.85}, {"element": "In", "height_ang": -1.23, "neighbours_ang": "1 As at 2.475, 1 As at 2.539, 1 As at 2.602", "bader_charge_e": 0.75}, {"element": "As", "height_ang": 1.23, "neighbours_ang": "1 In at 2.475, 1 In at 2.569, 1 In at 2.614", "bader_charge_e": -0.81}, {"element": "In", "height_ang": 1.48, "neighbours_ang": "1 As at 2.614, 1 As at 2.653, 1 As at 2.662", "bader_charge_e": 0.86}, {"element": "As", "height_ang": 2.88, "neighbours_ang": "1 In at 2.653, 2 In at 2.663, 1 In at 2.672", "bader_charge_e": -0.8}], "cell_ang": [[7.466, 0.0, 0.0], [0.0, 8.293, 0.0], [0.0, 1.069, 22.86]], "atoms_ang": ["As 4.977 2.274 0.804", "As 6.222 6.420 0.804", "In 1.244 7.180 1.283", "In 2.489 3.034 1.283", "As 1.244 1.153 2.674", "As 2.489 5.300 2.674", "In 4.977 6.060 3.092", "In 6.222 1.914 3.092", "As 4.977 8.326 4.462", "As 6.222 4.180 4.462", "In 1.244 4.940 4.998", "In 2.489 0.793 4.998", "As 1.244 7.206 6.398", "As 2.489 3.059 6.398", "In 4.977 3.820 6.728", "In 6.222 7.966 6.728", "As 4.977 6.085 8.096", "As 6.222 1.939 8.096", "In 1.244 2.699 8.772", "In 2.489 6.846 8.772", "As 1.244 4.965 10.248", "As 2.489 0.819 10.248", "In 4.977 1.579 10.280", "In 6.222 5.725 10.280", "As 4.977 1.772 12.748", "As 6.222 5.918 12.748", "In 1.244 6.678 12.996", "In 2.489 2.532 12.996", "As 1.244 8.944 14.393", "As 2.489 4.798 14.393", "In 4.977 5.558 14.966", "In 6.222 1.411 14.966", "As 4.977 7.824 16.337", "As 6.222 3.677 16.337", "In 1.244 4.438 16.730", "In 2.489 8.584 16.730", "As 1.244 6.703 18.126", "As 2.489 2.557 18.126", "In 4.977 3.317 18.626", "In 6.222 7.464 18.626", "As 4.977 5.583 19.998", "As 6.222 1.437 19.998", "In 1.244 2.197 20.440", "In 2.489 6.343 20.440", "As 1.244 4.463 21.830", "As 2.489 8.609 21.830", "In 4.977 1.077 22.291", "In 6.222 5.223 22.291"]}}, "free_path": {"highest_energy_mJ_per_m2": {"r2SCAN": 1298, "HSE06": 1309, "PBEsol": 1236, "LDA": 1324}, "agreement": "The methods agree on the sign. They span 88, or 7% of their mean size.", "its_share_of_the_vector": 0.75, "curve_r2SCAN": {"share_of_the_vector": [0.062, 0.125, 0.188, 0.25, 0.312, 0.375, 0.438, 0.5, 0.562, 0.625, 0.688, 0.75, 0.812, 0.875, 0.938], "energy_mJ_per_m2": [279, 648, 901, 1045, 1000, 755, 446, 518, 874, 1077, 1225, 1298, 1225, 923, 378], "restoring_stress_GPa": [7.98, 5.93, 3.94, 1.27, -3.01, -6.07, -4.18, 7.02, 5.07, 3.24, 2.37, 0.19, -3.22, -8.57, -11.61], "expansion_along_the_normal_ang": [0.1, 0.28, 0.39, 0.44, 0.41, 0.29, 0.21, 0.29, 0.49, 0.61, 0.68, 0.73, 0.66, 0.4, 0.15], "move_to_the_side_ang": [0.0, 0.0, 0.0, 0.0, 0.0, 0.0, 0.0, 0.0, 0.0, 0.0, 0.0, 0.0, 0.01, 0.0, 0.0], "gap_on_the_mesh_eV": [1.06, 0.66, 0.39, 0.09, 0.01, 0.23, 0.93, 0.99, 0.53, 0.39, 0.31, 0.22, 0.16, 0.27, 1.0], "shortest_distance_across_the_plane_ang": ["In–As 2.51", "In–As 2.48", "In–As 2.48", "In–As 2.49", "In–As 2.49", "In–As 2.49", "In–As 2.56", "In–As 2.52", "In–As 2.49", "In–As 2.49", "In–As 2.49", "In–As 2.51", "In–As 2.50", "In–As 2.45", "In–As 2.45"]}, "at_the_highest_point_r2SCAN": {"on_the_coarser_mesh_mJ_per_m2": 1299, "nearest_inequivalent_atoms": [{"element": "In", "height_ang": -2.63, "neighbours_ang": "1 As at 2.604, 1 As at 2.672, 1 As at 2.688, 1 As at 2.745", "bader_charge_e": 0.81}, {"element": "In", "height_ang": -1.23, "neighbours_ang": "1 As at 2.511, 1 As at 2.583, 1 As at 2.589", "bader_charge_e": 0.76}, {"element": "As", "height_ang": -1.09, "neighbours_ang": "1 In at 2.588, 1 In at 2.605, 1 In at 2.745", "bader_charge_e": -0.8}, {"element": "As", "height_ang": 1.23, "neighbours_ang": "1 In at 2.511, 1 In at 2.553, 1 In at 2.603", "bader_charge_e": -0.83}, {"element": "In", "height_ang": 1.72, "neighbours_ang": "1 As at 2.553, 1 As at 2.629, 1 As at 2.669", "bader_charge_e": 0.84}, {"element": "In", "height_ang": 1.73, "neighbours_ang": "1 As at 2.553, 1 As at 2.625, 1 As at 2.667", "bader_charge_e": 0.84}], "cell_ang": [[7.466, 0.0, 0.0], [0.0, 8.293, 0.0], [-0.003, 1.069, 22.827]], "atoms_ang": ["As 4.980 2.274 0.827", "As 6.219 6.420 0.827", "In 1.240 7.180 1.303", "In 2.493 3.034 1.303", "As 1.255 1.153 2.690", "As 2.477 5.300 2.690", "In 4.969 6.060 3.121", "In 6.230 1.914 3.121", "As 4.972 8.326 4.495", "As 6.227 4.180 4.495", "In 1.245 4.940 5.006", "In 2.488 0.793 5.006", "As 1.282 7.206 6.405", "As 2.451 3.059 6.405", "In 4.950 3.820 6.765", "In 6.249 7.966 6.765", "As 4.942 6.085 8.144", "As 6.258 1.939 8.144", "In 1.290 2.699 8.784", "In 2.444 6.846 8.784", "As 1.500 4.965 10.320", "As 2.235 0.819 10.318", "In 4.706 1.579 10.177", "In 6.497 5.725 10.176", "As 5.127 1.772 12.645", "As 6.060 5.918 12.641", "In 0.979 6.678 13.139", "In 2.737 2.532 13.126", "As 1.347 8.944 14.412", "As 2.379 4.798 14.410", "In 4.850 5.558 14.918", "In 6.342 1.411 14.918", "As 5.028 7.824 16.284", "As 6.165 3.677 16.285", "In 1.183 4.438 16.757", "In 2.544 8.584 16.758", "As 1.265 6.703 18.128", "As 2.461 2.557 18.129", "In 4.953 3.317 18.599", "In 6.240 7.464 18.598", "As 4.986 5.583 19.976", "As 6.206 1.437 19.976", "In 1.227 2.197 20.440", "In 2.499 6.343 20.440", "As 1.251 4.463 21.821", "As 2.475 8.609 21.821", "In 4.965 1.077 22.277", "In 6.228 5.223 22.277"]}}, "perfect_crystal_r2SCAN": {"space_group": "P6_3mc (186)", "unstrained_cell_to_which_the_indices_refer": {"a_ang": 4.311, "b_ang": 4.311, "c_ang": 7.084, "alpha": 90.0, "beta": 90.0, "gamma": 120.0}, "bulk_modulus_at_fixed_shape_and_sites_GPa": 57, "unstrained_gap_eV": 0.14, "atoms": [{"element": "As", "neighbours_ang": "3 In at 2.643, 1 In at 2.652", "bader_charge_e": -0.86}, {"element": "In", "neighbours_ang": "3 As at 2.643, 1 As at 2.652", "bader_charge_e": 0.86}]}, "notes_on_the_results": {"doubts": ["In HSE06 the DFT code warned of gap_may_close. That is a numerical caution on a cell with little or no gap, and not a finding."]}, "run_times": ["r²SCAN relaxation of the perfect crystal, in the DFT code (4 atoms): 15 s on 8 vCPUs (AMD EPYC).", "a search of paths of slip on the learned potential PET-MAD (28 atoms): 45 s on 16 vCPUs (AMD EPYC).", "r²SCAN single points of the perfect crystal, in the DFT code (48 atoms): 482 s on 8 vCPUs (Intel Xeon).", "r²SCAN relaxations and single points along a slip, in the DFT code, 30 runs (48 atoms): 137 to 996 s each on 16 vCPUs (AMD EPYC, Intel Xeon).", "HSE06 single points on r²SCAN's structures, in the DFT code (48 atoms): 1,042 s on 16 vCPUs (Intel Xeon).", "PBEsol search for the perfect crystal's volume, in the DFT code (4 atoms): 21 s on 8 vCPUs (Intel Xeon).", "PBEsol single points on r²SCAN's structures, in the DFT code (48 atoms): 242 s on 16 vCPUs (AMD EPYC).", "LDA search for the perfect crystal's volume, in the DFT code (4 atoms): 19 s on 8 vCPUs (Intel Xeon).", "LDA single points on r²SCAN's structures, in the DFT code (48 atoms): 909 s on 16 vCPUs (Intel Xeon)."]}